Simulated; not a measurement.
{"formula": "Ru4Ga3B2", "space_group": "P4/mmm", "property": "orbital make-up of the electronic states", "method": {"name": "r²SCAN, with Löwdin's projections of the states", "program": "our DFT code", "known_error": "In our tests on 61 crystals, our DFT code and VASP agreed within 0.05 eV on a centre and 1 point on a share nine times in ten, but another choice of orbitals often changes a share by 10 to 60% of itself, and typically moves a centre by 0.1 eV, or by 0.3 for an early metal's d and 0.7 for a metal's p."}, "notes": ["Our DFT code projects the states on free atoms' orbitals, made orthogonal by Löwdin's method, and our own script averages over energy, so counts and shares are approximate.", "A shell's centre is the mean energy of the middle 80% of its filled states, over all its element's atoms, and its marks are the means around their 10% and 90% points. Its count includes its share of the bonds, so a formally empty shell has one too.", "Energies are from the Fermi level, and states are counted down to −12 eV, or −17 for Ga 4s, Ga 4p and B 2p. A shell may have gaps between its marks, so its centre is a mean and needn't be a level. Weight in a distant band can pull a mark far out, and the centre too.", "Densities of states are of both spins, and are converged to about 5%, except beside narrow peaks and in dips. Those at the Fermi level are averaged over about 0.1 eV, so beside a steep edge they take in its tail.", "The rest of the states lies in shells that aren't named, such as most elements' outer s, or in no orbital, as between the atoms. Most metals' empty p shells aren't projected on, so their neighbours' counts and shares take in part of that weight."], "values": {"filled_shells": {"Ru 4d": {"electrons_per_atom": 7.4, "centre_eV": -2.94, "lower_mark_eV": -6.5, "upper_mark_eV": -0.8}, "Ga 4s": {"electrons_per_atom": 0.9, "centre_eV": -8.27, "lower_mark_eV": -10.9, "upper_mark_eV": -4.7}, "Ga 4p": {"electrons_per_atom": 2.0, "centre_eV": -4.89, "lower_mark_eV": -9.4, "upper_mark_eV": -1.6}, "B 2p": {"electrons_per_atom": 2.3, "centre_eV": -4.88, "lower_mark_eV": -8.3, "upper_mark_eV": -2.0}}, "states_at_the_fermi_level_per_eV_per_atom": 0.26, "mean_states_per_eV_per_atom_in_ranges_from_the_fermi_level": {"−1.5 to 0 eV": 0.64, "−0.3 to 0 eV": 0.34, "0 to 0.3 eV": 0.23, "0 to 1.5 eV": 0.33}, "shares_at_the_fermi_level_percent": {"Ru 4d": 76, "Ga 4p": 9, "B 2p": 8, "Ga 4s": 1, "the rest": 5}, "states_at_the_fermi_level_per_eV_per_atom_of_its_element": {"Ru 4d": 0.44, "Ga 4s": 0.01, "Ga 4p": 0.073, "B 2p": 0.098}}, "structure": {"cell": {"a": 8.553, "c": 2.918}, "sites": [["Ru", "4j", 0.3223, 0.3223, 0], ["Ru", "4l", 0.2558, 0, 0], ["Ga", "1b", 0, 0, 0.5], ["Ga", "1d", 0.5, 0.5, 0.5], ["Ga", "4o", 0.1485, 0.5, 0.5], ["B", "4k", 0.1923, 0.1923, 0.5]], "relaxed_in": "r²SCAN", "starting_structure": "a guess, made by putting other elements into another crystal's structure, and relaxing or resizing it with learned potentials"}, "ground_state": {"method": "r²SCAN", "program": "our DFT code", "energy_above_hull_meV_per_atom": 66, "magnetic_order": "none"}, "notes_on_the_results": {"notes": ["Within 1.5 eV of the Fermi level the density of states, per eV and atom and averaged over about 0.1 eV, is highest (0.87) at −1.00 eV. Within 1.5 eV of the Fermi level it is lowest (0.22) at +0.25 eV."]}, "run_times": {"this_property": ["Our DFT code, r²SCAN single point with density of states (18 atoms, 192 k-points, 1,408-point k-mesh for the density of states): 55 s on 16 vCPUs (Intel Xeon)."]}}